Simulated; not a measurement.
{"material": "Fm-3m YSe(100) on R3m BaTiO₃(11-20)", "family": "metals on semiconductors and insulators", "design": {"substrate": "BaTiO3 R3m", "film": "YSe", "fit": 1}, "method": "One abrupt interface between two stoichiometric slabs in vacuum, at 0 K, with the film strained to the substrate. Indices are on the axes of each space group's standard setting. Each crystal was relaxed beforehand in r²SCAN+rVV10 in VASP. The learned potential PET-MAD ranked its faces and endings, and with D3 chose the arrangement, and but for magnetic metals and some other magnets set the film's thinning and inner displacements and each slab's far face, which DFT holds as they are. r²SCAN+rVV10 in our DFT code (PAW, 480 eV, dipole correction) relaxed up to 6 Å on each side of the interface, and the same atoms of each slab alone, for up to three pairs of endings. The values are those of the pair with the highest work of separation less the cost of its two cuts, which is the potential's less what the bare slabs gain in DFT. Band edges are those of the unstrained bulk crystals in HSE06, plus any spin–orbit shift from r²SCAN in VASP, lined up by the atoms' potentials in each slab's middle, and followed to the interface along any field there.", "check_against_measurements": {"summary": "The barriers were compared with published measurements on 249 pairs, whatever face was measured and with a pair's two barriers related by its measured gap, and were 0.45 eV off for electrons and 0.53 for holes (root mean square), with the largest misses on wide gaps. Their differences between two substrates under one metal beat predicting none, though for electrons only narrowly without the gaps of over 5 eV, but those between two metals on one substrate didn't: they were 0.44 eV off against 0.38, though 70% of those measured at 0.2 eV or more had the right sign. The works were compared with those of 62 pairs, mostly from liquid drops on ceramics or glass and then raised by 28% (the median by which the solid metals' calculated surface energies exceed their liquids' measured surface tensions), and were 0.76 J/m² too high on average, most of all on nitrides, SiC and diamond, and their differences were worse than predicting none (1.04 against 0.54 J/m²). The dipole is unchecked. Where two metals' barriers were calculated to differ by 0.65 eV or more, the measured difference was typically a third of that, so a ranking of metals is the calculation's, and may not hold in real contacts. The 25 electron barriers that were calculated at 0.6 eV or less, with 1.5 eV or more for holes, were 0.5 eV too low on average. About a fifth of the library was added after this comparison: most of its magnets, ordered alloys and semimetals, every crystal of over 24 atoms, and those with Pr, Nd or a noble gas. Eleven electron barriers with those metals, seven of them Cr's, were then 0.77 eV off, or 0.43 without Cr on BN, which was 2.2 eV too low. Three more were stopped unfinished.", "properties": {"electron barrier": {"bar": "missed, with an error in a change of substrate of 0.63 eV, against a bar of 0.40 and 1.31 for predicting no change", "least_change_taken_as_resolved": "0.65 eV"}, "hole barrier": {"bar": "missed, with an error in a change of substrate of 0.80 eV, against a bar of 0.40 and 1.71 for predicting no change", "least_change_taken_as_resolved": "0.8 eV"}}, "failed": {"a barrier's change between two metals on one substrate": "an error of 0.44 eV, against a bar of 0.40 and 0.38 for predicting no change", "work of separation": "an error in a change of 1.04 J/m², against a bar of 0.45 and 0.54 for predicting no change"}}, "known_limit": "Against measurements of liquid metals on crystals with a gap, this method's works of separation did worse than predicting no change. They are those of ideal, clean faces, and can be many times the measured ones, above all on diamond, SiC and nitrides.", "warnings": ["Nothing tests how far the two crystals would react in time, or whether this interface could be grown. Other faces, endings or oxygen contents can give very different values."], "caution": "Some of these results are doubtful; see the notes after them.", "substrate": {"formula": "BaTiO3", "space_group": "R3m", "lattice_lengths_A": [5.654, 5.654, 6.944], "face": "(11-20)", "cells_in_the_ending": 1, "outer_planes_before_relaxing": "O, BaTiO at 1.4 Å, O₂ at 2.8 Å (the cut goes through a plane of O₂, and leaves it partly filled, with O)", "on_the_relaxed_bare_face": "each element's outermost atom lies at a depth of 0.0 Å for O, 1.0 Å for Ba and 1.2 Å for Ti", "hse06_gap_eV": 3.67, "r2scan_rvv10_gap_without_spin_orbit_coupling_eV": 2.6, "spin_orbit_coupling_included": true, "bare_ionisation_energy_eV": 7.09, "bare_electron_affinity_eV": 3.42}, "film": {"formula": "YSe", "space_group": "Fm-3m", "lattice_lengths_A": [5.742, 5.742, 5.742], "face": "(100)", "cells_in_the_ending": 1, "outer_planes_before_relaxing": "YSe, YSe at 2.9 Å", "on_the_relaxed_bare_face": "each element's outermost atom lies at a depth of 0.0 Å for Se and 0.4 Å for Y", "note": "The lattice lengths are the unstrained crystal's, and the bare levels the strained film's.", "bare_work_function_eV": 2.6}, "fit": "4 cells of YSe(100) on 3 of BaTiO₃(11-20), with [001] along [1-102], in 68.0 Å² and 145 atoms; the film is strained by +4.5% and −1.4% in the plane and −0.2% along its normal", "values": {"electron_barrier_eV": 0.18, "hole_barrier_eV": 3.49, "work_of_separation_J_per_m2": 1.63, "shortest_distance_across_A": 2.1, "interface_dipole_eV": -1.0}, "standard_errors": {"electron_barrier_eV": 0.2, "hole_barrier_eV": 0.2, "interface_dipole_eV": 0.2}, "definitions": {"electron_barrier_eV": "The substrate's conduction edge less the Fermi level.", "hole_barrier_eV": "The Fermi level less the substrate's valence edge.", "work_of_separation_J_per_m2": "The energy to part the interface into two relaxed slabs, with the film still strained.", "shortest_distance_across_A": "The shortest distance between an atom of the substrate and one of the film.", "interface_dipole_eV": "How far joining raises the film's levels against the substrate's, from where a common vacuum level puts them.", "standard_errors": "Rough allowances for tied endings, a field in a slab, charge in r²SCAN's bands or a semimetal's gap on the k-mesh. They aren't statistical, and leave out the method's own error."}, "search": ["the learned potential PET-MAD, with D3's dispersion, relaxed 32 placings, and has a work of separation of 1.64 J/m² for this one", "BaTiO₃ ends, before relaxing and in one cell of its face, in O, BaTiO at 1.4 Å, O₂ at 2.8 Å (the cut goes through a plane of O₂, and leaves it partly filled, with O)", "YSe ends, before relaxing and in one cell of its face, in YSe, YSe at 2.9 Å"], "other_endings": [], "bonding": "shortest distance across 2.10 Å (Y–O, the film's atom first); contacts within 1.17 times their covalent radii and 0.7 Å of both atoms' shortest: Y–O 8.8 per nm² at 2.10–2.32 Å, Se–Ba 7.4 per nm² at 3.53–3.91 Å", "structure": {"cell_A": [[0.015, 5.664, 0.0], [-12.005, 0.0, 0.0], [0.0, 0.0, 46.08]], "symbols": "O Ba Ti O O O Ba Ti O O O Ba Ti O O O Ba Ti O O O Ba Ti O O O Ba Ti O O O Ba Ti O O O Ba Ti O O O Ba Ti O O O Ba Ti O O O Ba Ti O O O Ba Ti O O O Ba Ti O O O Ba Ti O O O Ba Ti O O O Ba Ti O O O Ba Ti O O O Ba Ti O O O Ba Ti O O O Ba Ti O O O Ba Ti O O Y Se Y Se Y Se Y Se Y Se Y Se Y Se Y Se Y Se Y Se Y Se Y Se Y Se Y Se Y Se Y Se Y Se Y Se Y Se Y Se", "substrate_atoms": 105, "positions_from_the_learned_potential_A": [[-6.03, 4.23, 6.51], [-4.01, 5.64, 7.54], [-6.0, 3.03, 7.76], [-4.04, 2.67, 7.68], [-6.03, 4.16, 9.18], [-6.05, 1.24, 9.03], [-4.0, 2.82, 10.54], [-5.95, 0.08, 10.48], [-4.06, 5.61, 10.49], [-6.04, 1.34, 11.9], [-6.03, 4.17, 11.94], [-3.99, 5.66, 13.34], [-5.96, 2.89, 13.34], [-4.06, 2.77, 13.34], [-6.03, 4.17, 14.73], [-6.04, 1.34, 14.77], [-4.0, 2.83, 16.16], [-5.96, 0.05, 16.16], [-4.05, 5.6, 16.16], [-6.04, 1.34, 17.56], [-6.03, 4.17, 17.59], [-3.99, 5.66, 18.99], [-5.96, 2.89, 18.99], [-4.06, 2.77, 18.99], [-6.01, 4.21, 20.45], [-6.03, 1.38, 20.5], [-4.01, 2.78, 21.79], [-6.03, 0.0, 21.79], [-4.0, 5.63, 21.89], [-6.04, 1.29, 23.41], [-5.94, 4.16, 23.3], [-4.01, 5.53, 24.64], [-6.12, 2.86, 24.53], [-4.03, 2.48, 24.93], [-5.89, 3.89, 26.16], [-2.03, 4.23, 6.51], [-0.0, 5.64, 7.54], [-2.0, 3.03, 7.76], [-0.04, 2.67, 7.68], [-2.03, 4.16, 9.18], [-2.04, 1.24, 9.03], [0.0, 2.82, 10.54], [-1.94, 0.08, 10.48], [-0.06, 5.61, 10.49], [-2.04, 1.34, 11.9], [-2.03, 4.17, 11.94], [0.01, 5.66, 13.34], [-1.95, 2.89, 13.34], [-0.06, 2.77, 13.34], [-2.03, 4.17, 14.73], [-2.04, 1.34, 14.77], [0.0, 2.83, 16.16], [-1.96, 0.05, 16.16], [-0.05, 5.6, 16.16], [-2.04, 1.34, 17.56], [-2.03, 4.17, 17.59], [0.01, 5.66, 18.99], [-1.95, 2.89, 18.99], [-0.06, 2.77, 18.99], [-2.02, 4.21, 20.45], [-2.02, 1.38, 20.51], [-0.0, 2.8, 21.76], [-2.01, 5.66, 21.78], [-0.01, 5.6, 21.9], [-1.99, 1.29, 23.43], [-2.07, 4.16, 23.3], [-11.95, 5.65, 24.67], [-1.89, 2.86, 24.53], [-0.01, 2.84, 24.63], [-2.14, 3.88, 26.16], [-10.03, 4.23, 6.51], [-8.01, 5.64, 7.54], [-10.0, 3.03, 7.76], [-8.04, 2.67, 7.68], [-10.03, 4.16, 9.18], [-10.05, 1.24, 9.03], [-8.0, 2.82, 10.54], [-9.95, 0.08, 10.48], [-8.06, 5.61, 10.49], [-10.04, 1.34, 11.9], [-10.04, 4.17, 11.94], [-7.99, 5.66, 13.34], [-9.96, 2.89, 13.34], [-8.06, 2.77, 13.34], [-10.04, 4.17, 14.73], [-10.04, 1.34, 14.77], [-8.0, 2.83, 16.16], [-9.97, 0.05, 16.16], [-8.06, 5.6, 16.16], [-10.04, 1.34, 17.56], [-10.04, 4.17, 17.59], [-7.99, 5.66, 18.99], [-9.96, 2.89, 18.99], [-8.06, 2.77, 18.99], [-10.02, 4.19, 20.46], [-10.03, 1.34, 20.45], [-8.02, 2.81, 21.76], [-10.01, 5.64, 21.78], [-7.99, 5.6, 21.9], [-10.02, 1.43, 23.19], [-10.01, 4.31, 23.41], [-8.05, 5.65, 24.67], [-10.0, 2.69, 24.5], [-8.01, 2.84, 24.63], [-10.02, 1.44, 25.88], [-7.01, 4.7, 39.19], [-7.02, 1.86, 39.57], [-7.01, 1.86, 36.61], [-7.0, 4.69, 36.48], [-7.0, 4.69, 33.69], [-7.01, 1.86, 33.69], [-7.01, 1.78, 30.85], [-7.0, 4.62, 30.84], [-6.97, 4.43, 28.03], [-7.09, 1.59, 27.92], [-1.01, 4.7, 39.19], [-1.01, 1.86, 39.57], [-1.01, 1.86, 36.61], [-1.0, 4.69, 36.48], [-1.0, 4.69, 33.69], [-1.01, 1.86, 33.69], [-1.01, 1.78, 30.84], [-1.01, 4.61, 30.84], [-1.06, 4.43, 28.02], [-0.94, 1.58, 27.92], [-10.02, 1.86, 39.19], [-10.01, 4.69, 39.57], [-10.01, 4.69, 36.61], [-10.01, 1.86, 36.48], [-10.01, 1.86, 33.69], [-10.0, 4.69, 33.69], [-10.01, 4.57, 30.83], [-10.01, 1.74, 30.85], [-10.02, 1.63, 27.98], [-10.01, 4.44, 27.77], [-4.01, 1.86, 39.19], [-4.01, 4.69, 39.57], [-4.0, 4.69, 36.61], [-4.01, 1.86, 36.48], [-4.01, 1.86, 33.69], [-4.0, 4.69, 33.69], [-4.0, 4.74, 30.88], [-4.01, 1.92, 30.8], [-4.02, 2.79, 27.06], [-4.01, 5.38, 28.14]], "relaxed_positions_A": [[-6.03, 4.23, 6.51], [-4.01, 5.64, 7.54], [-6.0, 3.03, 7.76], [-4.04, 2.67, 7.68], [-6.03, 4.16, 9.18], [-6.05, 1.24, 9.03], [-4.0, 2.82, 10.54], [-5.95, 0.08, 10.48], [-4.06, 5.61, 10.49], [-6.04, 1.34, 11.9], [-6.03, 4.17, 11.94], [-3.99, 5.66, 13.34], [-5.96, 2.89, 13.34], [-4.06, 2.77, 13.34], [-6.03, 4.17, 14.73], [-6.04, 1.34, 14.77], [-4.0, 2.83, 16.16], [-5.96, 0.05, 16.16], [-4.05, 5.6, 16.16], [-6.04, 1.34, 17.56], [-6.03, 4.17, 17.59], [-3.99, 5.66, 18.99], [-5.96, 2.89, 18.99], [-4.06, 2.77, 18.99], [-6.0, 4.22, 20.44], [-6.03, 1.39, 20.5], [-4.01, 2.79, 21.79], [-6.03, 0.0, 21.77], [-4.01, 5.64, 21.89], [-6.04, 1.31, 23.45], [-5.93, 4.18, 23.31], [-4.01, 5.55, 24.62], [-6.13, 2.87, 24.54], [-4.02, 2.51, 24.93], [-5.89, 3.87, 26.2], [-2.03, 4.23, 6.51], [-0.0, 5.64, 7.54], [-2.0, 3.03, 7.76], [-0.04, 2.67, 7.68], [-2.03, 4.16, 9.18], [-2.04, 1.24, 9.03], [0.0, 2.82, 10.54], [-1.94, 0.08, 10.48], [-0.06, 5.61, 10.49], [-2.04, 1.34, 11.9], [-2.03, 4.17, 11.94], [0.01, 5.66, 13.34], [-1.95, 2.89, 13.34], [-0.06, 2.77, 13.34], [-2.03, 4.17, 14.73], [-2.04, 1.34, 14.77], [0.0, 2.83, 16.16], [-1.96, 0.05, 16.16], [-0.05, 5.6, 16.16], [-2.04, 1.34, 17.56], [-2.03, 4.17, 17.59], [0.01, 5.66, 18.99], [-1.95, 2.89, 18.99], [-0.06, 2.77, 18.99], [-2.02, 4.22, 20.44], [-2.02, 1.39, 20.5], [-0.0, 2.81, 21.75], [-2.0, 5.67, 21.77], [-0.02, 5.6, 21.89], [-1.99, 1.31, 23.45], [-2.09, 4.17, 23.31], [-11.96, 5.67, 24.65], [-1.89, 2.87, 24.54], [-0.02, 2.86, 24.63], [-2.14, 3.87, 26.2], [-10.03, 4.23, 6.51], [-8.01, 5.64, 7.54], [-10.0, 3.03, 7.76], [-8.04, 2.67, 7.68], [-10.03, 4.16, 9.18], [-10.05, 1.24, 9.03], [-8.0, 2.82, 10.54], [-9.95, 0.08, 10.48], [-8.06, 5.61, 10.49], [-10.04, 1.34, 11.9], [-10.04, 4.17, 11.94], [-7.99, 5.66, 13.34], [-9.96, 2.89, 13.34], [-8.06, 2.77, 13.34], [-10.04, 4.17, 14.73], [-10.04, 1.34, 14.77], [-8.0, 2.83, 16.16], [-9.97, 0.05, 16.16], [-8.06, 5.6, 16.16], [-10.04, 1.34, 17.56], [-10.04, 4.17, 17.59], [-7.99, 5.66, 18.99], [-9.96, 2.89, 18.99], [-8.06, 2.77, 18.99], [-10.01, 4.18, 20.46], [-10.03, 1.34, 20.45], [-8.01, 2.81, 21.75], [-10.01, 5.65, 21.77], [-7.99, 5.6, 21.89], [-10.02, 1.45, 23.18], [-10.01, 4.34, 23.44], [-8.05, 5.67, 24.65], [-10.01, 2.7, 24.49], [-8.01, 2.86, 24.63], [-10.02, 1.47, 25.89], [-7.02, 4.63, 39.23], [-7.02, 1.8, 39.62], [-7.02, 1.8, 36.65], [-7.01, 4.63, 36.52], [-7.01, 4.63, 33.74], [-7.02, 1.8, 33.74], [-6.99, 1.75, 30.81], [-7.01, 4.59, 30.89], [-6.96, 4.44, 28.06], [-7.1, 1.58, 27.91], [-1.01, 4.63, 39.23], [-1.02, 1.8, 39.62], [-1.02, 1.8, 36.65], [-1.01, 4.63, 36.52], [-1.01, 4.63, 33.74], [-1.01, 1.8, 33.74], [-1.04, 1.75, 30.81], [-1.0, 4.59, 30.89], [-1.07, 4.44, 28.06], [-0.93, 1.58, 27.91], [-10.02, 1.8, 39.23], [-10.02, 4.63, 39.62], [-10.01, 4.63, 36.65], [-10.02, 1.8, 36.52], [-10.02, 1.8, 33.74], [-10.01, 4.63, 33.74], [-10.01, 4.54, 30.81], [-10.02, 1.71, 30.88], [-10.02, 1.64, 27.98], [-10.01, 4.45, 27.8], [-4.02, 1.8, 39.23], [-4.01, 4.63, 39.62], [-4.01, 4.63, 36.65], [-4.02, 1.8, 36.52], [-4.01, 1.8, 33.74], [-4.01, 4.63, 33.74], [-4.0, 4.69, 30.87], [-4.02, 1.87, 30.88], [-4.02, 2.8, 27.06], [-4.01, 5.4, 28.15]], "largest_force_eV_per_A": 0.039}, "notes_on_the_results": {"warnings": ["BaTiO₃'s bare levels, and so the dipole, are those of its partly filled plane, and may be far from a real surface's. So may the line-up, where the crystals hardly bond.", "The Fermi level has reached r²SCAN's own conduction band, whose carriers hold it back, so the barriers are less sure. The edges are read just behind the relaxed atoms.", "The joined cell has rearranged, moving an atom of O in BaTiO₃ by 2.7 Å and an atom of Y in YSe by 1.4 Å, and another search could end elsewhere.", "Alone, the slab of BaTiO₃ has rearranged, moving an atom of O by 2.8 Å, much as in the joined cell. Its bare levels are that slab's, and the work is measured against it."]}, "run_times": ["structure search with the learned potential PET-MAD and D3 (145 atoms): 367 s on 16 vCPUs (AMD EPYC).", "r²SCAN+rVV10 potentials and edges of a bulk crystal in our DFT code (5 atoms): 8 s on 16 vCPUs (Intel Xeon).", "HSE06 band edges of a bulk crystal in our DFT code (5 atoms): 6 s on 16 vCPUs (AMD EPYC).", "r²SCAN+rVV10 relaxation of a slab in our DFT code, 3 runs (40 to 145 atoms): 24 to 486 s each on 16 vCPUs (AMD EPYC).", "r²SCAN+rVV10 single point of a slab in our DFT code (145 atoms): 273 s on 60 vCPUs (AMD EPYC).", "r²SCAN+rVV10 single point of a slab in our DFT code, 2 runs (40 to 105 atoms): 21 to 173 s each on 16 vCPUs (AMD EPYC, Intel Xeon)."]}